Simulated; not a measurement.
{"material": "F-43m GaSb(110) on Imma Zn₂SnO₄(010) [spinel (110)]", "family": "junctions of semiconductors and insulators", "design": {"substrate": "Zn2SnO4", "film": "GaSb", "fit": 1}, "method": "One abrupt interface between two stoichiometric slabs in vacuum, at 0 K, with the film strained to the substrate. Indices are on the axes of each space group's standard setting. Each crystal was relaxed beforehand in r²SCAN+rVV10 in VASP. The learned potential PET-MAD ranked its faces and endings, and with D3 chose the arrangement, and but for magnetic metals and some other magnets set the film's thinning and inner displacements and each slab's far face, which DFT holds as they are. r²SCAN+rVV10 in our DFT code (PAW, 480 eV, dipole correction) relaxed up to 6 Å on each side of the interface, and the same atoms of each slab alone, for up to three pairs of endings. The values are those of the pair with the highest work of separation less the cost of its two cuts, which is the potential's less what the bare slabs gain in DFT. Band edges are those of the unstrained bulk crystals in HSE06, plus any spin–orbit shift from r²SCAN in VASP, lined up by the atoms' potentials in each slab's middle, and followed to the interface along any field there.", "check_against_measurements": {"summary": "The valence offsets were compared with published measurements on 103 pairs, whatever face was measured, and the conduction offsets on 40, many of them derived from measured gaps. They were 0.91 and 0.93 eV off (root mean square). Half of the valence offsets were within 0.38 eV, but 19 missed by over 1 eV, and the worst by 3.9 eV. Sorted afterwards, those with a face that is said to be made neutral by a partly filled plane, or with a warning of a field, did no better than predicting no change, and those with a gap of over 6 eV were about 1.2 eV off. The work and the dipole are unchecked. About a fifth of the library was added after this comparison: most of its magnets, ordered alloys and semimetals, every crystal of over 24 atoms, and those with Pr, Nd or a noble gas.", "properties": {"valence offset": {"bar": "missed, with a mean error in a change of 0.92 eV, against a bar of 0.35 and 1.76 for predicting no change", "least_change_taken_as_resolved": "0.95 eV"}, "conduction offset": {"bar": "missed, with a mean error in a change of 0.70 eV, against a bar of 0.35 and 1.42 for predicting no change", "least_change_taken_as_resolved": "0.95 eV"}}}, "known_limit": "Our DFT code often warns that a k-mesh, which is shifted off Γ, lacks the crystal's symmetry. For 107 bulk crystals with that warning, the HSE06 gaps were within 0.1 eV of VASP's. Its effect on the slabs is untested.", "warnings": ["Zn₂SnO₄ is a small ordered cell, which stands for a crystal whose mixed atoms are usually disordered. Its gap and band edges may differ from a random one's by a few tenths of an eV.", "Nothing tests how far the two crystals would react in time, or whether this interface could be grown. Other faces, endings or oxygen contents can give very different values."], "caution": "Some of these results are doubtful; see the notes after them.", "substrate": {"formula": "Zn2SnO4", "space_group": "Imma", "lattice_lengths_A": [5.984, 6.236, 8.66], "face": "(010)", "cells_in_the_ending": 1, "outer_planes_before_relaxing": "Sn₂O₄, Zn₄O₄ at 1.7 Å", "on_the_relaxed_bare_face": "each element's outermost atom lies at a depth of 0.0 Å for O, 0.2 Å for Sn and 1.5 Å for Zn", "hse06_gap_eV": 2.82, "r2scan_rvv10_gap_without_spin_orbit_coupling_eV": 1.53, "spin_orbit_coupling_included": true, "bare_ionisation_energy_eV": 7.08, "bare_electron_affinity_eV": 4.26}, "film": {"formula": "GaSb", "space_group": "F-43m", "lattice_lengths_A": [6.11, 6.11, 6.11], "face": "(110)", "cells_in_the_ending": 1, "outer_planes_before_relaxing": "GaSb, GaSb at 2.2 Å", "on_the_relaxed_bare_face": "each element's outermost atom lies at a depth of 0.0 Å for Sb and 0.8 Å for Ga", "note": "The lattice lengths are the unstrained crystal's, and the bare levels the strained film's.", "hse06_gap_eV": 0.61, "r2scan_rvv10_gap_without_spin_orbit_coupling_eV": 0.49, "spin_orbit_coupling_included": true, "bare_ionisation_energy_eV": 4.54, "bare_electron_affinity_eV": 3.93}, "fit": "2 cells of GaSb(110) on 1 of Zn₂SnO₄(010), with [001] along [100], in 51.8 Å² and 156 atoms; the film is strained by +0.2% and −2.1% in the plane and +0.9% along its normal", "values": {"valence_offset_eV": 2.58, "conduction_offset_eV": 0.38, "work_of_separation_J_per_m2": 1.65, "shortest_distance_across_A": 1.86, "interface_dipole_eV": 0.05, "alignment": "staggered (type II), with the lower conduction edge in Zn₂SnO₄ and the higher valence edge in GaSb"}, "standard_errors": {"valence_offset_eV": 0.2, "conduction_offset_eV": 0.2, "interface_dipole_eV": 0.2}, "definitions": {"valence_offset_eV": "The film's valence edge less the substrate's.", "conduction_offset_eV": "The film's conduction edge less the substrate's.", "work_of_separation_J_per_m2": "The energy to part the interface into two relaxed slabs, with the film still strained.", "shortest_distance_across_A": "The shortest distance between an atom of the substrate and one of the film.", "interface_dipole_eV": "How far joining raises the film's levels against the substrate's, from where a common vacuum level puts them.", "standard_errors": "Rough allowances for tied endings, a field in a slab, charge in r²SCAN's bands or a semimetal's gap on the k-mesh. They aren't statistical, and leave out the method's own error."}, "search": ["the learned potential PET-MAD, with D3's dispersion, relaxed 32 placings of 2 pairs of endings, and has a work of separation of 1.63 J/m² for this one", "Zn₂SnO₄ ends, before relaxing and in one cell of its face, in Sn₂O₄, Zn₄O₄ at 1.7 Å", "GaSb ends, before relaxing and in one cell of its face, in GaSb, GaSb at 2.2 Å", "Zn₂SnO₄'s indices are on its ordered cell's axes, and its (010) is the (110) face of its parent spinel"], "other_endings": ["in the same DFT with Zn₂SnO₄ ending in Zn₄O₄, Sn₂O₄ at 1.6 Å, which ranks 0.80 J/m² behind: valence offset +2.69 eV, conduction offset +0.49 eV, dipole +0.09 eV and work of separation 0.85 J/m², with a bare ionisation energy of 7.14 eV for Zn₂SnO₄ and Ga–O nearest across (its joined cell's furthest atom, of Zn, moved 0.60 Å; less sure, for charge in r²SCAN's own bands)"], "bonding": "shortest distance across 1.86 Å (Ga–O, the film's atom first); contacts within 1.17 times their covalent radii and 0.7 Å of both atoms' shortest: Ga–O 5.8 per nm² at 1.86–1.91 Å, Sb–Sn 3.9 per nm² at 2.77–2.90 Å", "structure": {"cell_A": [[5.984, 0.0, 0.0], [0.0, 8.66, 0.0], [0.0, 0.0, 61.44]], "symbols": "Zn Zn Zn Zn O O O O O O Sn Sn O O Zn Zn Zn Zn O O O O O O Sn Sn O O Zn Zn Zn Zn O O O O O O Sn Sn O O Zn Zn Zn Zn O O O O O O Sn Sn O O Zn Zn Zn Zn O O O O O O Sn Sn O O Zn Zn Zn Zn O O O O O O Sn Sn O O Zn Zn Zn Zn O O O O O O Sn Sn O O Zn Zn Zn Zn O O O O O O Sn Sn O O Ga Sb Ga Sb Ga Sb Ga Sb Ga Sb Ga Sb Ga Sb Ga Sb Ga Sb Ga Sb Ga Sb Ga Sb Ga Sb Ga Sb Ga Sb Ga Sb Ga Sb Ga Sb Ga Sb Ga Sb Ga Sb Ga Sb", "substrate_atoms": 112, "positions_from_the_learned_potential_A": [[1.5, 6.5, 7.21], [4.49, 6.49, 7.2], [0.0, 3.57, 7.4], [2.99, 0.75, 7.4], [1.45, 8.42, 6.97], [1.54, 4.57, 6.97], [4.53, 8.42, 6.97], [4.45, 4.57, 6.97], [2.99, 6.36, 8.52], [0.0, 6.63, 8.52], [2.99, 4.29, 8.36], [0.0, 0.03, 8.36], [2.99, 2.26, 8.55], [5.98, 2.07, 8.55], [4.49, 2.16, 10.06], [1.5, 2.16, 10.06], [2.99, 7.51, 10.09], [0.0, 5.48, 10.09], [4.38, 4.27, 10.01], [4.59, 0.06, 10.01], [1.6, 4.27, 10.01], [1.39, 0.06, 10.01], [5.98, 2.04, 11.49], [2.99, 2.29, 11.49], [0.0, 0.0, 11.57], [2.99, 4.33, 11.57], [0.0, 6.62, 11.67], [2.99, 6.37, 11.67], [1.5, 6.49, 13.12], [4.49, 6.49, 13.12], [0.0, 3.11, 13.12], [2.99, 1.22, 13.12], [1.4, 8.65, 13.12], [1.59, 4.34, 13.12], [4.59, 8.65, 13.12], [4.39, 4.34, 13.12], [2.99, 6.37, 14.58], [5.98, 6.62, 14.58], [2.99, 4.33, 14.68], [5.98, 0.0, 14.68], [2.99, 2.29, 14.79], [5.98, 2.04, 14.79], [4.49, 2.16, 16.24], [1.5, 2.16, 16.24], [2.99, 7.44, 16.24], [0.0, 5.55, 16.24], [4.39, 4.32, 16.24], [4.59, 0.01, 16.24], [1.59, 4.32, 16.24], [1.4, 0.01, 16.24], [0.0, 2.04, 17.7], [2.99, 2.29, 17.7], [0.0, 0.0, 17.8], [2.99, 4.33, 17.8], [5.98, 6.62, 17.91], [2.99, 6.37, 17.91], [1.5, 6.49, 19.36], [4.49, 6.49, 19.36], [5.98, 3.11, 19.36], [2.99, 1.22, 19.36], [1.4, 8.65, 19.36], [1.59, 4.34, 19.36], [4.59, 8.65, 19.36], [4.39, 4.34, 19.36], [2.99, 6.37, 20.81], [5.98, 6.62, 20.81], [2.99, 4.33, 20.92], [0.0, 0.0, 20.92], [2.99, 2.29, 21.03], [0.0, 2.04, 21.03], [4.49, 2.16, 22.48], [1.5, 2.16, 22.48], [2.99, 7.44, 22.48], [0.0, 5.55, 22.48], [4.39, 4.32, 22.48], [4.59, 0.01, 22.48], [1.59, 4.32, 22.48], [1.4, 0.01, 22.48], [0.0, 2.04, 23.93], [2.99, 2.29, 23.93], [0.0, 0.0, 24.04], [2.99, 4.33, 24.04], [0.0, 6.62, 24.14], [2.99, 6.37, 24.14], [1.52, 6.51, 25.55], [4.46, 6.51, 25.57], [5.98, 3.14, 25.54], [2.99, 1.24, 25.6], [1.43, 8.66, 25.59], [1.6, 4.34, 25.61], [4.59, 0.02, 25.62], [4.36, 4.34, 25.61], [2.95, 6.38, 27.1], [0.02, 6.66, 26.91], [2.95, 4.34, 27.21], [0.04, 0.01, 27.15], [2.99, 2.25, 27.33], [0.12, 2.02, 27.19], [4.63, 2.35, 28.44], [1.57, 2.17, 28.84], [3.01, 7.39, 28.76], [5.8, 5.47, 28.37], [4.36, 4.29, 28.61], [4.68, 8.44, 28.75], [1.43, 4.24, 28.66], [1.49, 0.09, 28.79], [5.72, 1.95, 30.03], [2.76, 2.91, 30.62], [0.09, 8.35, 30.26], [1.76, 4.8, 30.6], [0.48, 6.38, 29.95], [3.12, 6.32, 30.65], [4.32, 2.09, 53.7], [5.58, 8.59, 54.47], [0.84, 8.6, 52.11], [2.36, 2.1, 51.97], [3.88, 6.42, 49.82], [5.38, 8.59, 49.86], [0.87, 8.58, 47.66], [2.37, 6.42, 47.66], [3.86, 6.42, 45.48], [5.36, 8.58, 45.48], [0.87, 8.58, 43.3], [2.37, 6.42, 43.3], [3.86, 6.42, 41.12], [5.36, 8.58, 41.12], [0.87, 8.58, 38.94], [2.37, 6.42, 38.94], [3.86, 6.46, 36.72], [5.36, 8.61, 36.79], [0.94, 0.04, 34.65], [2.33, 6.41, 34.55], [3.91, 6.53, 32.35], [4.98, 0.26, 32.74], [4.32, 6.42, 53.7], [5.58, 4.26, 54.47], [0.84, 4.27, 52.11], [2.36, 6.43, 51.97], [3.88, 2.09, 49.82], [5.38, 4.26, 49.86], [0.87, 4.25, 47.66], [2.37, 2.09, 47.66], [3.86, 2.09, 45.48], [5.36, 4.25, 45.48], [0.87, 4.25, 43.3], [2.37, 2.09, 43.3], [3.86, 2.09, 41.12], [5.36, 4.25, 41.12], [0.87, 4.25, 38.94], [2.37, 2.09, 38.94], [3.79, 2.08, 36.71], [5.31, 4.25, 36.81], [0.98, 4.14, 34.78], [2.56, 2.09, 34.41], [4.44, 2.57, 31.28], [5.65, 4.51, 32.53]], "relaxed_positions_A": [[1.5, 6.5, 7.21], [4.49, 6.49, 7.2], [0.0, 3.57, 7.4], [2.99, 0.75, 7.4], [1.45, 8.42, 6.97], [1.54, 4.57, 6.97], [4.53, 8.42, 6.97], [4.45, 4.57, 6.97], [2.99, 6.36, 8.52], [0.0, 6.63, 8.52], [2.99, 4.29, 8.36], [0.0, 0.03, 8.36], [2.99, 2.26, 8.55], [5.98, 2.07, 8.55], [4.49, 2.16, 10.06], [1.5, 2.16, 10.06], [2.99, 7.51, 10.09], [0.0, 5.48, 10.09], [4.38, 4.27, 10.01], [4.59, 0.06, 10.01], [1.6, 4.27, 10.01], [1.39, 0.06, 10.01], [5.98, 2.04, 11.49], [2.99, 2.29, 11.49], [0.0, 0.0, 11.57], [2.99, 4.33, 11.57], [0.0, 6.62, 11.67], [2.99, 6.37, 11.67], [1.5, 6.49, 13.12], [4.49, 6.49, 13.12], [0.0, 3.11, 13.12], [2.99, 1.22, 13.12], [1.4, 8.65, 13.12], [1.59, 4.34, 13.12], [4.59, 8.65, 13.12], [4.39, 4.34, 13.12], [2.99, 6.37, 14.58], [5.98, 6.62, 14.58], [2.99, 4.33, 14.68], [5.98, 0.0, 14.68], [2.99, 2.29, 14.79], [5.98, 2.04, 14.79], [4.49, 2.16, 16.24], [1.5, 2.16, 16.24], [2.99, 7.44, 16.24], [0.0, 5.55, 16.24], [4.39, 4.32, 16.24], [4.59, 0.01, 16.24], [1.59, 4.32, 16.24], [1.4, 0.01, 16.24], [0.0, 2.04, 17.7], [2.99, 2.29, 17.7], [0.0, 0.0, 17.8], [2.99, 4.33, 17.8], [5.98, 6.62, 17.91], [2.99, 6.37, 17.91], [1.5, 6.49, 19.36], [4.49, 6.49, 19.36], [5.98, 3.11, 19.36], [2.99, 1.22, 19.36], [1.4, 8.65, 19.36], [1.59, 4.34, 19.36], [4.59, 8.65, 19.36], [4.39, 4.34, 19.36], [2.99, 6.37, 20.81], [5.98, 6.62, 20.81], [2.99, 4.33, 20.92], [0.0, 0.0, 20.92], [2.99, 2.29, 21.03], [0.0, 2.04, 21.03], [4.49, 2.16, 22.48], [1.5, 2.16, 22.48], [2.99, 7.44, 22.48], [0.0, 5.55, 22.48], [4.39, 4.32, 22.48], [4.59, 0.01, 22.48], [1.59, 4.32, 22.48], [1.4, 0.01, 22.48], [0.0, 2.04, 23.93], [2.99, 2.29, 23.93], [0.0, 0.0, 24.04], [2.99, 4.33, 24.04], [0.0, 6.62, 24.14], [2.99, 6.37, 24.14], [1.52, 6.51, 25.56], [4.46, 6.51, 25.58], [5.97, 3.14, 25.56], [3.0, 1.23, 25.61], [1.42, 8.66, 25.58], [1.6, 4.33, 25.6], [4.6, 0.02, 25.61], [4.36, 4.34, 25.6], [2.96, 6.37, 27.09], [0.03, 6.66, 26.9], [2.94, 4.33, 27.21], [0.05, 0.01, 27.15], [3.0, 2.25, 27.33], [0.11, 2.02, 27.18], [4.64, 2.36, 28.46], [1.58, 2.17, 28.86], [3.02, 7.36, 28.78], [5.8, 5.48, 28.38], [4.37, 4.3, 28.59], [4.69, 8.42, 28.75], [1.44, 4.24, 28.64], [1.5, 0.08, 28.78], [5.73, 1.94, 30.01], [2.77, 2.87, 30.57], [0.1, 8.35, 30.25], [1.77, 4.78, 30.59], [0.48, 6.37, 29.97], [3.13, 6.31, 30.62], [4.3, 2.13, 53.72], [5.56, 8.63, 54.49], [0.82, 8.64, 52.13], [2.34, 2.14, 51.99], [3.86, 6.46, 49.84], [5.36, 8.63, 49.88], [0.85, 8.62, 47.68], [2.35, 6.46, 47.68], [3.84, 6.46, 45.5], [5.34, 8.62, 45.5], [0.85, 8.62, 43.32], [2.35, 6.46, 43.32], [3.84, 6.46, 41.14], [5.34, 8.62, 41.14], [0.85, 8.62, 38.96], [2.35, 6.46, 38.96], [3.83, 6.49, 36.74], [5.35, 8.64, 36.8], [0.94, 0.08, 34.68], [2.3, 6.43, 34.54], [3.89, 6.52, 32.34], [4.99, 0.24, 32.73], [4.3, 6.46, 53.72], [5.56, 4.3, 54.49], [0.82, 4.31, 52.13], [2.34, 6.47, 51.99], [3.86, 2.13, 49.84], [5.36, 4.3, 49.88], [0.85, 4.29, 47.68], [2.35, 2.13, 47.68], [3.84, 2.13, 45.5], [5.34, 4.29, 45.5], [0.85, 4.29, 43.32], [2.35, 2.13, 43.32], [3.84, 2.13, 41.14], [5.34, 4.29, 41.14], [0.85, 4.29, 38.96], [2.35, 2.13, 38.96], [3.76, 2.1, 36.74], [5.28, 4.27, 36.84], [0.93, 4.17, 34.81], [2.55, 2.15, 34.41], [4.44, 2.5, 31.31], [5.62, 4.48, 32.53]], "largest_force_eV_per_A": 0.044}, "notes_on_the_results": {"warnings": ["In r²SCAN's narrower gaps the two crystals' bands overlap, so charge that passes between them may make the offsets too small.", "The joined cell has rearranged, moving an atom of Sn in Zn₂SnO₄ by 1.3 Å and an atom of Ga in GaSb by 1.3 Å, and another search could end elsewhere."]}, "run_times": ["structure search with the learned potential PET-MAD and D3 (156 atoms): 620 s on 16 vCPUs (AMD EPYC).", "r²SCAN+rVV10 potentials and edges of a bulk crystal in our DFT code, 2 runs (2 to 14 atoms): 4 to 10 s each on 16 vCPUs (AMD EPYC).", "HSE06 band edges of a bulk crystal in our DFT code, 2 runs (2 to 14 atoms): 8 to 15 s each on 16 vCPUs (AMD EPYC).", "r²SCAN+rVV10 relaxation of a slab in our DFT code, 5 runs (44 to 156 atoms): 71 to 1,020 s each on 16 vCPUs (Intel Xeon).", "r²SCAN+rVV10 single point of a slab in our DFT code, 5 runs (44 to 156 atoms): 73 to 534 s each on 16 vCPUs (AMD EPYC, Intel Xeon)."]}